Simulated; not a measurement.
{"formula": "La4InGe3", "space_group": "Pmm2", "property": "orbital make-up of the electronic states", "method": {"name": "r²SCAN, with Löwdin's projections of the states", "program": "our DFT code", "known_error": "In our tests on 61 crystals, our DFT code and VASP agreed within 0.05 eV on a centre and 1 point on a share nine times in ten, but another choice of orbitals often changes a share by 10 to 60% of itself, and typically moves a centre by 0.1 eV, or by 0.3 for an early metal's d and 0.7 for a metal's p."}, "notes": ["Our DFT code projects the states on free atoms' orbitals, made orthogonal by Löwdin's method, and our own script averages over energy, so counts and shares are approximate.", "A shell's centre is the mean energy of the middle 80% of its filled states, over all its element's atoms, and its marks are the means around their 10% and 90% points. Its count includes its share of the bonds, so a formally empty shell has one too.", "Energies are from the Fermi level, and states are counted down to −12 eV, or −17 for La 5d, In 5s, In 5p, Ge 4s and Ge 4p. A shell may have gaps between its marks, so its centre is a mean and needn't be a level. Weight in a distant band can pull a mark far out, and the centre too.", "Densities of states are of both spins, and are converged to about 5%, except beside narrow peaks and in dips. Those at the Fermi level are averaged over about 0.1 eV, so beside a steep edge they take in its tail.", "The rest of the states lies in shells that aren't named, such as most elements' outer s, or in no orbital, as between the atoms. Most metals' empty p shells aren't projected on, so their neighbours' counts and shares take in part of that weight.", "The d shell of La is wide enough to take in part of the neighbours' states, so its weight in the filled states and at the Fermi level can be too high.", "The f shell of La is empty in the free atom, so its count is mixed in from other states, and its weight in the filled states and at the Fermi level depends much on the projection.", "These states are calculated without spin–orbit coupling, which would split In 5p.", "The remaining notes are on the crystal's structure and ground state.", "r²SCAN can give a metal moments that are too large, or that the real one lacks, and can choose the wrong order."], "values": {"filled_shells": {"La 5d": {"electrons_per_atom": 2.1, "centre_eV": -1.68, "lower_mark_eV": -6.0, "upper_mark_eV": -0.3}, "La 4f": {"electrons_per_atom": 0.1, "centre_eV": -1.42, "lower_mark_eV": -4.5, "upper_mark_eV": -0.2}, "In 5s": {"electrons_per_atom": 1.1, "centre_eV": -5.38, "lower_mark_eV": -8.3, "upper_mark_eV": -2.9}, "In 5p": {"electrons_per_atom": 2.0, "centre_eV": -1.73, "lower_mark_eV": -6.1, "upper_mark_eV": -0.5}, "Ge 4s": {"electrons_per_atom": 1.4, "centre_eV": -8.31, "lower_mark_eV": -9.9, "upper_mark_eV": -5.5}, "Ge 4p": {"electrons_per_atom": 2.8, "centre_eV": -2.25, "lower_mark_eV": -4.8, "upper_mark_eV": -1.0}}, "states_at_the_fermi_level_per_eV_per_atom": 0.57, "mean_states_per_eV_per_atom_in_ranges_from_the_fermi_level": {"−1.5 to 0 eV": 0.68, "−0.3 to 0 eV": 0.49, "0 to 0.3 eV": 0.62, "0 to 1.5 eV": 0.78}, "shares_at_the_fermi_level_percent": {"La 5d": 64, "Ge 4p": 15, "La 4f": 7, "In 5p": 6, "Ge 4s": 2, "the rest": 5}, "states_at_the_fermi_level_per_eV_per_atom_of_its_element": {"La 5d": 0.73, "La 4f": 0.081, "In 5s": 0.016, "In 5p": 0.27, "Ge 4s": 0.031, "Ge 4p": 0.23}}, "structure": {"cell": {"a": 4.233, "b": 4.622, "c": 11.661}, "sites": [["La", "1a", 0, 0, 0], ["La", "1b", 0, 0.5, 0.4874], ["La", "1c", 0.5, 0, 0.273], ["La", "1d", 0.5, 0.5, 0.7824], ["In", "1a", 0, 0, 0.7047], ["Ge", "1b", 0, 0.5, 0.2086], ["Ge", "1c", 0.5, 0, 0.5514], ["Ge", "1d", 0.5, 0.5, 0.0634]], "relaxed_in": "r²SCAN", "starting_structure": "a guess, made by putting other elements into a known structure and scaling its cell"}, "ground_state": {"method": "r²SCAN", "program": "our DFT code", "energy_above_hull_meV_per_atom": 52, "magnetic_order": "ferrimagnetic", "kind_of_order_is_decided_in_this_method": false}, "notes_on_the_results": {"notes": ["Within 1.5 eV of the Fermi level the density of states, per eV and atom and averaged over about 0.1 eV, is highest (1.44) at the upper end of that range. Within 1.5 eV of the Fermi level it is lowest (0.34) at −1.00 eV."]}, "run_times": {"this_property": ["Our DFT code, r²SCAN single point with density of states (8 atoms, 216 k-points, 1,344-point k-mesh for the density of states, spin-polarised): 2.3 min on 16 vCPUs (AMD EPYC)."]}}